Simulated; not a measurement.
{"film": "amorphous InGaZnO₄ of low density (5.24 g/cm³)", "defect": "one H in an oxygen vacancy", "series": "Single H atoms in oxygen vacancies in amorphous InGaZnO₄ of low density (5.24 g/cm³), from site to site", "method": "Plane-wave PAW DFT in our DFT code, at the one k-point (¼, ¼, ¼) and at the film's own fixed lattice. r²SCAN found the structures, with the middle of a smooth cutoff at 330 eV in the searches and then at 540 eV. HSE06, DD-PBE0 and HISS are single points at those structures, at 510 eV. DD-PBE0 has 1/ε∞ = 0.307 of exact exchange, by the film's calculated ε∞, and HISS is a double range-separated hybrid. An even number of electrons was relaxed without spin, and then tested for a lower magnetic state in r²SCAN, but in the hybrids only at saddles with a narrow gap. \"HSE06, relaxed\" is no single point, but has each structure converged again in HSE06. At each charge DFT relaxed starting structures about the site, and for a full shell that stayed there a learned potential proposed more. The lowest form at the site was taken, which needn't be the lowest in the cell. Where hops were searched, it then settled, step by step, into any lower minimum that it reaches with its electrons kept, either over less than 0.2 eV or, if that minimum is no hop away, by a way no higher than its lowest hop. Values are for the settled form unless they say otherwise. Only forms with the H on metal were searched, and a hydroxyl beside trapped electrons may lie lower. Further electrons count as the defect's if a metal within 4.2 Å of the H has a good share of them, so their trap may be a new bond beside it. Some starts at −1 moved metals or an O by 1 to 3 Å to make room for one, and how fast such a form arises is unknown. The learned potential followed up only the first round of those starts, and only where that gave a new or lower form. A hop moves an O or H by over 1.5 Å to another site, or changes what an H is bonded to. It keeps any trapped electrons at every minimum and saddle on its way, and in r²SCAN has a barrier back of at least 0.15 eV. Its barrier is r²SCAN's highest saddle over the start, with no zero-point energy or correction for images. Where it has several, those within 0.1 eV of that one were tested too, and some lower ones, as where its prefactor is large. Its rate adds the waiting time over any of them that lengthens the wait by a quarter or more in some method. An untested one may still be the slowest. A rate is along that one way, and counts no time in any minimum but the start. A hop's end may fall further. A single hop may be undone, so these aren't the activation energies of diffusion. Climbing-image nudged elastic bands (NEBs) ran towards the likeliest neighbouring minima. A saddle was sought at each hump, and any that converged was relaxed down both sides, until saddles, or NEBs with no hump, joined the two ends, or a few rounds had run. The lowest hops found are given, with each sort of end in turn. Rates are from harmonic transition-state theory with quantum modes and no thermal expansion, times Skodje and Truhlar's tunnelling factor for a parabolic barrier. A prefactor is one saddle's rate divided by exp(−barrier/kT), so it includes the zero-point energy, which the barrier leaves out. Every method's rate has r²SCAN's prefactor, in which any other mode within 15 cm⁻¹ of zero counts as 15. The modes are the whole cell's, at the lower cutoff. Structures and charges are r²SCAN's. In, Ga and Zn count as bonded to O within 2.65, 2.35 and 2.5 Å, and to H within 2.45, 2.2 and 2.25. A bond to O is broken or made if it passes that by 0.15 Å on both sides. Coordinates are in Å from the O, the vacant site, the H or the middle of two H.", "film's_making": "The film is modelled by 8 cubic, periodic and stoichiometric cells of 168 atoms, with no surface and no hydrogen of their own. A learned potential cooled each from a melt, at 10 K/ps from 1,900 to 700 K, in a swollen box that it then released, which left it less dense, with wider voids. r²SCAN relaxed the cells to zero pressure, though a cube keeps a shear stress of about 1 GPa, and aged them: it put a vacancy (neutral, and +2) or a proton at each O, or a hydride beside each metal atom, relaxed, undid that and relaxed again, and kept any form that was over 0.04 eV lower with no O–O or metal–metal bond. A wider search can still find lower ones. A sputtered or ALD film isn't made so, and its structure may differ.", "known_errors": "At 34 sites r²SCAN's search was repeated with twice the effort and another seed. Of their 50 lowest barriers, 37 stayed within 0.05 eV. The rest moved by a median of 24%, and three several-fold, mostly as the defect began in another form. At the full cutoff and with opposite finite differences, 12 hops' r²SCAN prefactors moved by 0.08 of a decade (root mean square; 20%), but the harmonic approximation itself wasn't tested. Converged again in cells eight times as large, in r²SCAN at the lower cutoff, 61 barriers moved by 0.10 eV (root mean square; 12% of their mean), and most where the defect rearranges the film widely. Nine more had saddles whose filled level lay over r²SCAN's conduction edge or within 0.3 eV of it, and at least four of those ionised. Even with their electrons kept at the defect, the nine fell by 25% on average (17% in HSE06 at those structures), and two by over 75%. At the same structures, 31 r²SCAN barriers differed in VASP by 0.05 eV (root mean square; 6%). Against the RPA at the same structures, 36 barriers of defects with H were on average 12% lower in r²SCAN, and 7 to 8% in HSE06 and DD-PBE0, while HISS's scattered by 12%. For 24 of bare vacancies, the root mean square difference was 5% in HSE06 and DD-PBE0, 10% in r²SCAN and 14% in HISS.", "lab_check": "We found no measured barrier or rate that is known to be this defect's, so these values are unchecked. Models of films' anneals and transistors' drift that were built on like calculations have missed their tests against measurements.", "cell": {"atoms": "In24 Ga24 Zn24 O96", "side_Å": 13.47, "film's_density_g/cm³": 5.24}, "site": "cell 3, site 156 (Ga2Zn), an O that was chosen at random, apart from its cell's others", "charges": [{"charge": "+1", "start": {"vacant_O_site_in_the_perfect_film": {"its_metals_(and_how_many_O_each_has)": "Ga at 1.80 Å (4 O), Ga at 1.87 Å (4 O), Zn at 1.95 Å (4 O)", "Bader_charge_e": -1.32, "electron's_potential_energy_over_the_mean_at_O_eV": -0.22}, "hydrogen_is": "H on metal", "hydrogen": [{"nearest_O_Å": 2.66, "its_metals": "Ga at 1.63 Å (3 O), Zn at 1.73 Å (3 O)", "Bader_charge_e": -0.44}]}, "search": "50 relaxations at neighbouring places, 33 NEBs and 44 saddles", "hops": [{"hop": "H moves among the metals", "saddles_on_the_way": 2, "H_moves_Å": [1.89], "film's_change": {"furthest_move": "O by 1.77 Å", "move_over_0.5_Å": "5 O and 2 Zn", "bonds_broken": "4 In–O and 2 Zn–O", "bonds_made": "3 In–O and 4 Zn–O"}, "saddle": {"its_unstable_mode_moves_most": "O", "hydrogen": [{"nearest_O_Å": 2.617, "its_metals": "Ga at 1.62 Å (3 O), Zn at 2.08 Å (3 O)", "Bader_charge_e": -0.43}], "moving_O's_metals": "Ga at 1.77 Å (4 O), Ga at 1.79 Å (3 O)", "atoms_within_3.5_Å_of_the_moving_O_xyz": "O 0.00 0.00 0.00; Ga 0.44 -1.37 1.03; Ga 0.53 1.23 -1.20; H -0.21 2.54 -0.60; O -0.02 -0.64 2.67; O 0.15 0.45 -2.81; Zn -0.05 2.56 1.47; O 2.26 -1.74 1.02; O 2.37 1.50 -1.50; O -0.44 -3.05 1.20; O -2.68 -1.15 1.73; O -3.19 1.29 -0.43", "imaginary_wavenumber_cm⁻¹": 136}, "end": {"hydrogen_is": "H on metal", "hydrogen": [{"nearest_O_Å": 2.78, "its_metals": "Ga at 1.55 Å (3 O)", "Bader_charge_e": -0.39}]}, "end_over_the_start_eV": {"r²SCAN": 0.32, "HSE06": 0.19, "DD-PBE0": 0.14, "HISS": 0.09}, "barrier_eV": {"r²SCAN": 0.96, "HSE06": 0.98, "DD-PBE0": 0.97, "HISS": 1.0}, "barrier's_range_across_methods": {"eV": 0.04, "percent_of_their_mean": 4}, "zero-point_change_eV": -0.01, "rates": {"100 °C": {"prefactor_THz": 15.0, "log10_of_the_rate_per_second": {"r²SCAN": 0.2, "HSE06": -0.1, "DD-PBE0": 0.1, "HISS": -0.3}, "range_in_decades": 0.5, "H's_rate_over_D's": 1.1}, "250 °C": {"prefactor_THz": 15.0, "log10_of_the_rate_per_second": {"r²SCAN": 3.9, "HSE06": 3.7, "DD-PBE0": 3.9, "HISS": 3.6}, "range_in_decades": 0.4, "H's_rate_over_D's": 1.1}, "400 °C": {"prefactor_THz": 15.0, "log10_of_the_rate_per_second": {"r²SCAN": 6.0, "HSE06": 5.8, "DD-PBE0": 5.9, "HISS": 5.7}, "range_in_decades": 0.3, "H's_rate_over_D's": 1.0}}, "notes": ["At the saddle, relaxing in HSE06 led to another structure, with a move of 0.5 Å, so that has no value."]}, {"hop": "from H on metal to a hydroxyl", "saddles_on_the_way": 2, "H_moves_Å": [1.99], "film's_change": {"furthest_move": "Zn by 1.55 Å", "move_over_0.5_Å": "3 Zn, 8 O and 2 In", "bonds_broken": "2 In–O and 4 Zn–O", "bonds_made": "1 In–O and 5 Zn–O"}, "saddle": {"its_unstable_mode_moves_most": "H", "hydrogen": [{"nearest_O_Å": 1.426, "next_O_Å": 2.65, "between_those_O_Å": 3.04, "nearest_O's_metals": "Ga at 1.85 Å (4 O), Zn at 2.00 Å (4 O), In at 2.20 Å (5 O)", "its_metals": "Ga at 1.85 Å (3 O), Zn at 1.92 Å (3 O)", "Bader_charge_e": -0.03}], "atoms_within_3.5_Å_of_the_moving_H_xyz": "H 0.00 0.00 0.00; O 1.02 0.87 0.48; Ga -0.24 -1.27 -1.32; Zn -1.22 -0.62 1.34; O 1.66 -1.13 -1.73; Ga 1.02 2.65 -0.02; In 2.79 0.21 -0.66; Zn 1.77 0.30 2.25; O -0.07 -0.17 2.89; O -2.92 0.45 1.45; O -0.88 -2.65 1.88; O -0.65 -3.11 -1.17; O -0.63 3.34 -0.06; O -0.63 -1.25 -3.14; O 2.07 2.36 -1.48; O 3.15 -0.66 1.29", "imaginary_wavenumber_cm⁻¹": 1209}, "end": {"hydrogen_is": "a hydroxyl", "hydrogen": [{"nearest_O_Å": 0.982, "next_O_Å": 2.7, "between_those_O_Å": 3.05, "nearest_O's_metals": "Ga at 1.91 Å (4 O), Zn at 2.07 Å (4 O), In at 2.31 Å (5 O)", "Bader_charge_e": 0.54}], "trapped_electrons": {"in_a_bond_whose_level_is_mixed_with_r²SCAN's_highest_valence_state,_or_lies_under_it": "Ga with 3 O (and gains 0.81 e), Zn with 3 O (and gains 0.40 e)", "closest_of_those_metals": "Ga–Zn at 2.62 Å, against 3.30 in the perfect film"}}, "end_over_the_start_eV": {"r²SCAN": 0.29, "HSE06": 0.28, "DD-PBE0": 0.3, "HISS": 0.39}, "barrier_eV": {"r²SCAN": 1.19, "HSE06": 1.22, "DD-PBE0": 1.25, "HISS": 1.33}, "barrier's_range_across_methods": {"eV": 0.14, "percent_of_their_mean": 11}, "zero-point_change_eV": -0.05, "rates": {"100 °C": {"prefactor_THz": 630.0, "log10_of_the_rate_per_second": {"r²SCAN": -1.3, "HSE06": -1.7, "DD-PBE0": -2.1, "HISS": -3.2}, "range_in_decades": 1.9, "H's_rate_over_D's": 3.7}, "250 °C": {"prefactor_THz": 250.0, "log10_of_the_rate_per_second": {"r²SCAN": 2.9, "HSE06": 2.6, "DD-PBE0": 2.3, "HISS": 1.5}, "range_in_decades": 1.4, "H's_rate_over_D's": 2.2}, "400 °C": {"prefactor_THz": 170.0, "log10_of_the_rate_per_second": {"r²SCAN": 5.3, "HSE06": 5.1, "DD-PBE0": 4.9, "HISS": 4.2}, "range_in_decades": 1.1, "H's_rate_over_D's": 1.9}}}, {"hop": "H moves among the metals", "saddles_on_the_way": 1, "H_moves_Å": [2.88], "film's_change": {"furthest_move": "O by 1.98 Å", "move_over_0.5_Å": "6 O, 3 Zn, 1 Ga and 1 In", "bonds_broken": "4 In–O, 1 Ga–O and 1 Zn–O", "bonds_made": "3 In–O, 1 Ga–O and 2 Zn–O"}, "saddle": {"its_unstable_mode_moves_most": "H", "hydrogen": [{"nearest_O_Å": 2.582, "its_metals": "Zn at 1.52 Å (2 O), Ga at 2.14 Å (4 O)", "Bader_charge_e": -0.37}], "atoms_within_3.5_Å_of_the_moving_H_xyz": "H 0.00 0.00 0.00; Zn 1.28 -0.10 0.81; Ga -2.00 0.10 -0.76; O -2.38 0.22 0.97; O -1.19 1.03 -2.20; O -2.00 -1.68 -1.39; O 3.03 0.44 0.13; O 1.30 2.86 -0.52; In -1.57 0.88 2.65; O 2.00 -0.60 2.49", "imaginary_wavenumber_cm⁻¹": 56}, "end": {"hydrogen_is": "H on metal", "hydrogen": [{"nearest_O_Å": 2.723, "its_metals": "Zn at 1.62 Å (3 O), In at 1.89 Å (4 O)", "Bader_charge_e": -0.42}]}, "end_over_the_start_eV": {"r²SCAN": 0.78, "HSE06": 0.71, "DD-PBE0": 0.67, "HISS": 0.57}, "barrier_eV": {"r²SCAN": 1.31, "HSE06": 1.32, "DD-PBE0": 1.32, "HISS": 1.34}, "barrier's_range_across_methods": {"eV": 0.03, "percent_of_their_mean": 2}, "zero-point_change_eV": -0.01, "rates": {"100 °C": {"prefactor_THz": 25.0, "log10_of_the_rate_per_second": {"r²SCAN": -4.3, "HSE06": -4.4, "DD-PBE0": -4.4, "HISS": -4.7}, "range_in_decades": 0.4, "H's_rate_over_D's": 1.1}, "250 °C": {"prefactor_THz": 27.0, "log10_of_the_rate_per_second": {"r²SCAN": 0.8, "HSE06": 0.7, "DD-PBE0": 0.7, "HISS": 0.5}, "range_in_decades": 0.3, "H's_rate_over_D's": 1.1}, "400 °C": {"prefactor_THz": 28.0, "log10_of_the_rate_per_second": {"r²SCAN": 3.6, "HSE06": 3.6, "DD-PBE0": 3.6, "HISS": 3.4}, "range_in_decades": 0.2, "H's_rate_over_D's": 1.1}}}], "notes": ["At the start, relaxing in HSE06 led to another structure, with a move of 0.6 Å, so that has no value."]}], "note_on_the_runs": "A run of rough relaxations has up to four, with the time of all and the steps of the longest.", "run_times": ["rough r²SCAN relaxations of a search, in our DFT code, 18 runs (168 atoms): 349 to 779 s each on 8 vCPUs (AMD EPYC).", "rough r²SCAN bands, with their saddles and descents, in our DFT code, 33 runs (168 atoms): 97 to 2,891 s each on 8 vCPUs (AMD EPYC, Intel Xeon).", "r²SCAN saddle search and single point, in our DFT code, 3 runs (168 atoms): 398 to 418 s each on 8 vCPUs (AMD EPYC).", "single points in HSE06, DD-PBE0, HISS, with the search for lower states, in our DFT code, 6 runs (168 atoms): 43 to 63 s each on one H200.", "HSE06 saddle search and single point, in our DFT code, 3 runs (168 atoms): 32 to 55 s each on one H200.", "r²SCAN relaxation and single point, in our DFT code, 3 runs (168 atoms): 270 to 630 s each on 8 vCPUs (AMD EPYC, Intel Xeon).", "HSE06 relaxation and single point, in our DFT code, 3 runs (168 atoms): 26 to 34 s each on one H200.", "the whole cell's rough r²SCAN force constants, by finite differences, in our DFT code, 4 runs (168 atoms): 177 to 233 s each on one H200."]}